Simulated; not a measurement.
{"material": "Pnnm Pd₂B(010) on I4mm BaSrTi₂O₆(100) [perovskite (110)]", "family": "metals on semiconductors and insulators", "design": {"substrate": "BaSrTi2O6", "film": "Pd2B", "fit": 1}, "method": "One abrupt interface between two stoichiometric slabs in vacuum, at 0 K, with the film strained to the substrate. Indices are on the axes of each space group's standard setting. Each crystal was relaxed beforehand in r²SCAN+rVV10 in VASP. The learned potential PET-MAD ranked its faces and endings, and with D3 chose the arrangement, and but for magnetic metals and some other magnets set the film's thinning and inner displacements and each slab's far face, which DFT holds as they are. r²SCAN+rVV10 in our DFT code (PAW, 480 eV, dipole correction) relaxed up to 6 Å on each side of the interface, and the same atoms of each slab alone, for up to three pairs of endings. The values are those of the pair with the highest work of separation less the cost of its two cuts, which is the potential's less what the bare slabs gain in DFT. Band edges are those of the unstrained bulk crystals in HSE06, plus any spin–orbit shift from r²SCAN in VASP, lined up by the atoms' potentials in each slab's middle, and followed to the interface along any field there.", "check_against_measurements": {"summary": "The barriers were compared with published measurements on 249 pairs, whatever face was measured and with a pair's two barriers related by its measured gap, and were 0.45 eV off for electrons and 0.53 for holes (root mean square), with the largest misses on wide gaps. Their differences between two substrates under one metal beat predicting none, though for electrons only narrowly without the gaps of over 5 eV, but those between two metals on one substrate didn't: they were 0.44 eV off against 0.38, though 70% of those measured at 0.2 eV or more had the right sign. The works were compared with those of 62 pairs, mostly from liquid drops on ceramics or glass and then raised by 28% (the median by which the solid metals' calculated surface energies exceed their liquids' measured surface tensions), and were 0.76 J/m² too high on average, most of all on nitrides, SiC and diamond, and their differences were worse than predicting none (1.04 against 0.54 J/m²). The dipole is unchecked. Where two metals' barriers were calculated to differ by 0.65 eV or more, the measured difference was typically a third of that, so a ranking of metals is the calculation's, and may not hold in real contacts. The 25 electron barriers that were calculated at 0.6 eV or less, with 1.5 eV or more for holes, were 0.5 eV too low on average. About a fifth of the library was added after this comparison: most of its magnets, ordered alloys and semimetals, every crystal of over 24 atoms, and those with Pr, Nd or a noble gas. Eleven electron barriers with those metals, seven of them Cr's, were then 0.77 eV off, or 0.43 without Cr on BN, which was 2.2 eV too low. Three more were stopped unfinished.", "properties": {"electron barrier": {"bar": "missed, with an error in a change of substrate of 0.63 eV, against a bar of 0.40 and 1.31 for predicting no change", "least_change_taken_as_resolved": "0.65 eV"}, "hole barrier": {"bar": "missed, with an error in a change of substrate of 0.80 eV, against a bar of 0.40 and 1.71 for predicting no change", "least_change_taken_as_resolved": "0.8 eV"}}, "failed": {"a barrier's change between two metals on one substrate": "an error of 0.44 eV, against a bar of 0.40 and 0.38 for predicting no change", "work of separation": "an error in a change of 1.04 J/m², against a bar of 0.45 and 0.54 for predicting no change"}}, "known_limit": "Against measurements of liquid metals on crystals with a gap, this method's works of separation did worse than predicting no change. They are those of ideal, clean faces, and can be many times the measured ones, above all on diamond, SiC and nitrides. Our DFT code often warns that a k-mesh, which is shifted off Γ, lacks the crystal's symmetry. For 107 bulk crystals with that warning, the HSE06 gaps were within 0.1 eV of VASP's. Its effect on the slabs is untested.", "warnings": ["BaSrTi₂O₆ is a small ordered cell, which stands for a crystal whose mixed atoms are usually disordered. Its gap and band edges may differ from a random one's by a few tenths of an eV.", "Nothing tests how far the two crystals would react in time, or whether this interface could be grown. Other faces, endings or oxygen contents can give very different values."], "caution": "Some of these results are doubtful; see the notes after them.", "substrate": {"formula": "BaSrTi2O6", "space_group": "I4mm", "lattice_lengths_A": [5.577, 5.577, 7.928], "face": "(100)", "cells_in_the_ending": 1, "outer_planes_before_relaxing": "O₂, BaSrTi₂O₂ at 1.4 Å, O₄ at 2.8 Å (the cut goes through a plane of O₄, and leaves it partly filled, with O₂)", "on_the_relaxed_bare_face": "each element's outermost atom lies at a depth of 0.0 Å for O, 0.9 Å for Ba, 1.1 Å for Sr and 1.2 Å for Ti", "hse06_gap_eV": 3.31, "r2scan_rvv10_gap_without_spin_orbit_coupling_eV": 2.23, "spin_orbit_coupling_included": true, "bare_ionisation_energy_eV": 7.03, "bare_electron_affinity_eV": 3.72}, "film": {"formula": "Pd2B", "space_group": "Pnnm", "lattice_lengths_A": [4.702, 5.133, 3.137], "face": "(010)", "cells_in_the_ending": 1, "outer_planes_before_relaxing": "Pd, B at 0.8 Å, Pd at 1.6 Å, Pd at 2.6 Å", "on_the_relaxed_bare_face": "each element's outermost atom lies at a depth of 0.0 Å for Pd and 0.6 Å for B", "note": "The lattice lengths are the unstrained crystal's, and the bare levels the strained film's.", "bare_work_function_eV": 4.56}, "fit": "3 cells of Pd₂B(010) on 1 of BaSrTi₂O₆(100), with [101] along [010], in 44.2 Å² and 115 atoms; the film is strained by +3.0% and −3.0% in the plane and +0.5% along its normal", "values": {"electron_barrier_eV": 0.24, "hole_barrier_eV": 3.06, "work_of_separation_J_per_m2": 1.1, "shortest_distance_across_A": 2.14, "interface_dipole_eV": 0.6}, "standard_errors": {"electron_barrier_eV": 0.2, "hole_barrier_eV": 0.2, "interface_dipole_eV": 0.2}, "definitions": {"electron_barrier_eV": "The substrate's conduction edge less the Fermi level.", "hole_barrier_eV": "The Fermi level less the substrate's valence edge.", "work_of_separation_J_per_m2": "The energy to part the interface into two relaxed slabs, with the film still strained.", "shortest_distance_across_A": "The shortest distance between an atom of the substrate and one of the film.", "interface_dipole_eV": "How far joining raises the film's levels against the substrate's, from where a common vacuum level puts them.", "standard_errors": "Rough allowances for tied endings, a field in a slab, charge in r²SCAN's bands or a semimetal's gap on the k-mesh. They aren't statistical, and leave out the method's own error."}, "search": ["the learned potential PET-MAD, with D3's dispersion, relaxed 32 placings, and has a work of separation of 1.16 J/m² for this one", "BaSrTi₂O₆ ends, before relaxing and in one cell of its face, in O₂, BaSrTi₂O₂ at 1.4 Å, O₄ at 2.8 Å (the cut goes through a plane of O₄, and leaves it partly filled, with O₂)", "Pd₂B ends, before relaxing and in one cell of its face, in Pd, B at 0.8 Å, Pd at 1.6 Å, Pd at 2.6 Å", "BaSrTi₂O₆'s indices are on its ordered cell's axes, and its (100) is the (110) face of its parent perovskite"], "other_endings": [], "bonding": "shortest distance across 2.14 Å (Pd–O, the film's atom first); contacts within 1.17 times their covalent radii and 0.7 Å of both atoms' shortest: Pd–O 4.5 per nm² at 2.14–2.19 Å, Pd–Ti 2.3 per nm² at 3.22 Å, Pd–Sr 2.3 per nm² at 3.31 Å", "structure": {"cell_A": [[5.577, 0.0, 0.0], [0.0, 7.928, 0.0], [0.0, 0.0, 46.08]], "symbols": "O O Ba Sr Ti Ti O O O O O O Ba Sr Ti Ti O O O O O O Ba Sr Ti Ti O O O O O O Ba Sr Ti Ti O O O O O O Ba Sr Ti Ti O O O O O O Ba Sr Ti Ti O O O O O O Ba Sr Ti Ti O O O O Pd B Pd Pd B Pd Pd B Pd Pd B Pd Pd B Pd Pd B Pd Pd B Pd Pd B Pd Pd B Pd Pd B Pd Pd B Pd Pd B Pd Pd B Pd Pd B Pd Pd B Pd", "substrate_atoms": 70, "positions_from_the_learned_potential_A": [[1.21, 2.05, 6.95], [4.34, 5.78, 6.95], [5.57, 7.88, 7.87], [5.55, 3.92, 8.12], [3.04, 5.9, 8.12], [2.51, 1.96, 8.11], [2.77, 7.87, 7.99], [2.8, 3.89, 8.11], [4.06, 5.95, 9.6], [1.21, 5.86, 9.3], [1.5, 1.87, 9.6], [4.34, 1.91, 9.32], [2.77, 3.93, 10.87], [2.8, 7.92, 10.86], [5.52, 1.98, 10.83], [0.05, 5.98, 10.83], [5.57, 3.87, 10.83], [0.02, 7.84, 10.84], [1.4, 1.91, 12.24], [4.18, 1.91, 12.24], [4.19, 5.87, 12.24], [1.39, 5.87, 12.24], [0.0, 7.89, 13.63], [0.0, 3.95, 13.63], [2.79, 5.95, 13.63], [2.79, 1.98, 13.63], [2.79, 7.84, 13.63], [2.79, 3.88, 13.63], [4.19, 5.87, 15.02], [1.39, 5.87, 15.02], [1.4, 1.91, 15.03], [4.18, 1.91, 15.03], [2.79, 3.93, 16.42], [2.79, 7.92, 16.42], [0.0, 1.98, 16.42], [0.0, 5.95, 16.42], [0.0, 3.88, 16.42], [0.0, 7.84, 16.42], [1.4, 1.91, 17.81], [4.18, 1.91, 17.81], [4.19, 5.87, 17.82], [1.39, 5.87, 17.82], [0.0, 7.89, 19.21], [0.0, 3.95, 19.21], [2.79, 5.95, 19.21], [2.79, 1.98, 19.21], [2.79, 7.84, 19.21], [2.79, 3.88, 19.21], [4.16, 5.9, 20.67], [1.37, 5.87, 20.57], [1.43, 1.89, 20.67], [4.21, 1.92, 20.59], [2.79, 3.93, 21.97], [2.79, 7.89, 21.98], [0.04, 1.98, 21.98], [5.53, 5.96, 22.01], [0.01, 3.87, 22.0], [5.57, 7.85, 22.05], [1.25, 1.95, 23.54], [4.09, 1.9, 23.29], [4.35, 5.83, 23.55], [1.51, 5.9, 23.27], [0.03, 7.92, 24.9], [5.56, 3.9, 24.73], [2.6, 5.92, 24.73], [2.95, 1.98, 24.71], [2.78, 7.83, 24.71], [2.79, 3.89, 24.78], [1.28, 5.81, 25.93], [4.19, 1.91, 26.0], [3.59, 4.43, 39.13], [5.43, 3.75, 38.48], [1.71, 3.08, 37.68], [2.63, 5.73, 36.67], [2.63, 3.75, 35.9], [0.8, 4.43, 35.07], [3.59, 4.43, 34.13], [5.43, 3.75, 33.31], [1.7, 3.08, 32.52], [2.62, 5.72, 31.56], [2.65, 3.76, 30.75], [0.81, 4.41, 29.95], [3.59, 4.42, 28.96], [5.45, 3.74, 28.16], [1.69, 3.0, 27.43], [5.45, 1.79, 39.13], [1.71, 1.11, 38.48], [3.56, 0.44, 37.68], [4.49, 3.08, 36.67], [4.49, 1.11, 35.9], [2.66, 1.79, 35.07], [5.45, 1.78, 34.13], [1.71, 1.11, 33.31], [3.56, 0.43, 32.52], [4.49, 3.07, 31.56], [4.49, 1.11, 30.75], [2.64, 1.78, 29.98], [5.43, 1.79, 28.98], [1.67, 1.1, 28.19], [3.48, 0.42, 27.46], [1.73, 7.07, 39.13], [3.57, 6.39, 38.48], [5.42, 5.73, 37.68], [0.77, 0.44, 36.67], [0.78, 6.39, 35.9], [4.52, 7.07, 35.07], [1.73, 7.07, 34.13], [3.57, 6.39, 33.31], [5.41, 5.72, 32.52], [0.75, 0.42, 31.57], [0.77, 6.38, 30.75], [4.52, 7.08, 29.94], [1.73, 7.07, 28.99], [3.57, 6.4, 28.15], [5.35, 5.68, 27.44]], "relaxed_positions_A": [[1.21, 2.05, 6.95], [4.34, 5.78, 6.95], [5.57, 7.88, 7.87], [5.55, 3.92, 8.12], [3.04, 5.9, 8.12], [2.51, 1.96, 8.11], [2.77, 7.87, 7.99], [2.8, 3.89, 8.11], [4.06, 5.95, 9.6], [1.21, 5.86, 9.3], [1.5, 1.87, 9.6], [4.34, 1.91, 9.32], [2.77, 3.93, 10.87], [2.8, 7.92, 10.86], [5.52, 1.98, 10.83], [0.05, 5.98, 10.83], [5.57, 3.87, 10.83], [0.02, 7.84, 10.84], [1.4, 1.91, 12.24], [4.18, 1.91, 12.24], [4.19, 5.87, 12.24], [1.39, 5.87, 12.24], [0.0, 7.89, 13.63], [0.0, 3.95, 13.63], [2.79, 5.95, 13.63], [2.79, 1.98, 13.63], [2.79, 7.84, 13.63], [2.79, 3.88, 13.63], [4.19, 5.87, 15.02], [1.39, 5.87, 15.02], [1.4, 1.91, 15.03], [4.18, 1.91, 15.03], [2.79, 3.93, 16.42], [2.79, 7.92, 16.42], [0.0, 1.98, 16.42], [0.0, 5.95, 16.42], [0.0, 3.88, 16.42], [0.0, 7.84, 16.42], [1.4, 1.91, 17.81], [4.18, 1.91, 17.81], [4.19, 5.87, 17.82], [1.39, 5.87, 17.82], [0.0, 7.89, 19.21], [0.0, 3.95, 19.21], [2.79, 5.95, 19.21], [2.79, 1.98, 19.21], [2.79, 7.84, 19.21], [2.79, 3.88, 19.21], [4.16, 5.89, 20.65], [1.37, 5.87, 20.55], [1.42, 1.88, 20.66], [4.2, 1.91, 20.57], [2.79, 3.92, 21.97], [2.78, 7.89, 21.98], [0.03, 1.98, 21.99], [5.53, 5.95, 22.02], [-0.0, 3.87, 21.96], [5.56, 7.84, 22.03], [1.22, 1.95, 23.53], [4.07, 1.9, 23.26], [4.36, 5.81, 23.54], [1.52, 5.89, 23.23], [0.02, 7.89, 24.88], [5.53, 3.87, 24.79], [2.59, 5.89, 24.72], [2.94, 1.95, 24.7], [2.77, 7.83, 24.66], [2.79, 3.88, 24.78], [1.26, 5.79, 25.89], [4.2, 1.89, 25.96], [3.61, 4.44, 39.14], [5.46, 3.76, 38.49], [1.73, 3.09, 37.69], [2.66, 5.74, 36.68], [2.66, 3.76, 35.9], [0.83, 4.44, 35.08], [3.61, 4.44, 34.13], [5.46, 3.76, 33.32], [1.73, 3.1, 32.54], [2.65, 5.75, 31.55], [2.65, 3.77, 30.76], [0.83, 4.45, 29.94], [3.63, 4.48, 29.01], [5.45, 3.76, 28.16], [1.73, 3.07, 27.46], [5.47, 1.8, 39.14], [1.74, 1.12, 38.49], [3.59, 0.45, 37.69], [4.52, 3.1, 36.68], [4.52, 1.12, 35.9], [2.69, 1.8, 35.08], [5.47, 1.8, 34.13], [1.74, 1.12, 33.32], [3.58, 0.45, 32.53], [4.5, 3.1, 31.56], [4.52, 1.14, 30.76], [2.67, 1.81, 29.96], [5.48, 1.83, 29.0], [1.69, 1.13, 28.16], [3.53, 0.48, 27.5], [1.76, 7.09, 39.14], [3.6, 6.41, 38.49], [5.45, 5.74, 37.69], [0.8, 0.45, 36.68], [0.8, 6.4, 35.9], [4.55, 7.09, 35.08], [1.75, 7.08, 34.13], [3.6, 6.41, 33.32], [5.44, 5.74, 32.53], [0.78, 0.45, 31.57], [0.78, 6.41, 30.76], [4.55, 7.13, 29.92], [1.76, 7.11, 29.01], [3.57, 6.43, 28.14], [5.39, 5.72, 27.47]], "largest_force_eV_per_A": 0.042}, "notes_on_the_results": {"warnings": ["BaSrTi₂O₆'s bare levels, and so the dipole, are those of its partly filled plane, and may be far from a real surface's. So may the line-up, where the crystals hardly bond.", "The Fermi level has reached r²SCAN's own conduction band, whose carriers hold it back, so the barriers are less sure. The edges are read just behind the relaxed atoms."]}, "run_times": ["structure search with the learned potential PET-MAD and D3 (115 atoms): 202 s on 16 vCPUs (AMD EPYC).", "r²SCAN+rVV10 potentials and edges of a bulk crystal in our DFT code (10 atoms): 10 s on 16 vCPUs (AMD EPYC).", "HSE06 band edges of a bulk crystal in our DFT code (10 atoms): 11 s on 16 vCPUs (AMD EPYC).", "r²SCAN+rVV10 relaxation of a slab in our DFT code, 3 runs (45 to 115 atoms): 81 to 261 s each on 16 vCPUs (Intel Xeon).", "r²SCAN+rVV10 single point of a slab in our DFT code, 3 runs (45 to 115 atoms): 52 to 312 s each on 16 vCPUs (Intel Xeon)."]}